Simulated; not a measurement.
{"formula": "ScHf4Se8", "space_group": "R-3m", "property": "plasma frequency and Fermi velocity", "method": {"name": "r²SCAN", "program": "The DFT code and BoltzTraP2 26.3.1", "known_error": "In our tests on 28 metals, its plasma frequencies missed the measured ones by 13% in the median and were mostly too high, most of all in the magnets Fe and FeSn, at 1.7 and 2.6 times the measured."}, "notes": ["BoltzTraP2 interpolated the bands from 515 irreducible k-points. The sums over the Fermi surface are at 300 K, without spin–orbit coupling. The plasma frequency is Drude's, unscreened. All electrons are taken to have one mean free path λ, which isn't calculated. Correlations that make electrons heavier are left out."], "values": {"plasma_frequency_eV": 3.64, "rms_fermi_velocity_1e5_m_per_s": 6.09, "resistivity_times_mean_free_path_1e-16_ohm_m2": 23.6, "lowest_plasma_frequency_eV": 2.57, "highest_plasma_frequency_eV": 4.08, "resistivity_times_mean_free_path_along_best_axis_1e-16_ohm_m2": 18.7, "resistivity_times_mean_free_path_along_worst_axis_1e-16_ohm_m2": 49.5}, "structure": {"cell": {"a": 7.476, "c": 19.068}, "sites": [["Sc", "3a", 0, 0, 0], ["Hf", "3b", 0, 0, 0.5], ["Hf", "9d", 0.5, 0, 0.5], ["Se", "6c", 0, 0, 0.2482], ["Se", "18h", 0.1642, 0.8358, 0.5846]], "relaxed_in": "r²SCAN", "starting_structure": "a guess, made by putting other elements into another crystal's structure, and relaxing or resizing it with learned potentials"}, "ground_state": {"method": "r²SCAN", "program": "dft", "energy_above_hull_meV_per_atom": 0, "magnetic_order": "none"}, "notes_on_the_results": {"notes": ["The plasma frequency is 4.08 eV in the ab plane and 2.57 along c, with a root mean square of 3.64. On their own k-mesh, these sums have 0.32 states per eV and atom at the Fermi level.", "The resistivity times λ is 18.7 × 10⁻¹⁶ Ω m² in the ab plane and 49.5 along c, with a harmonic mean of 23.6."]}, "run_times": {"this_property": ["r²SCAN single point with band energies, 7 runs (13 atoms, 162 k-points): from 13 s (bands at 40 k-points) to 51 s (bands at 320 k-points) on 16 vCPUs (AMD EPYC), summing to 3.7 min.", "BoltzTraP2, band interpolation and Boltzmann transport, 4 runs (13 atoms, 4 bands): from 3 s (40 irreducible k-points) to 4 s (515 irreducible k-points) on 4 vCPUs (Intel Xeon), summing to 14 s.", "Together these used 60 vCPU-minutes."]}}